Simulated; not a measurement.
{"film": "amorphous InGaZnO₄ (cooled at 3 K/ps)", "defect": "one added F", "series": "Added F atoms in amorphous InGaZnO₄ (cooled at 3 K/ps), from site to site", "method": "Plane-wave PAW DFT in our DFT code, at the one k-point (¼, ¼, ¼) and at the film's own fixed lattice. r²SCAN found the structures, with the middle of a smooth cutoff at 330 eV in the searches and then at 540 eV. HSE06, DD-PBE0 and HISS are single points at those structures, at 510 eV. DD-PBE0 has 1/ε∞ = 0.275 of exact exchange, by the film's calculated ε∞, and HISS is a double range-separated hybrid. An even number of electrons was relaxed without spin, and then tested for a lower magnetic state in r²SCAN, but not in the hybrids. \"HSE06, relaxed\" is no single point, but has each structure converged again in HSE06. At each charge DFT relaxed starting structures about the site. Where a first round of those gave a form of the wanted sort, with an even number of electrons, a learned potential proposed more. The lowest form of that sort was taken, which needn't be the lowest in the cell. Where hops were searched, it then settled, step by step, into any lower minimum that it reaches with its charge kept, either over less than 0.2 eV or, if that minimum is no hop away, by a way no higher than its lowest hop. The film wasn't annealed about it. Only the ion F⁻ was searched, between the film's atoms or in the place of an O that it pushes out. The first starts lay within about 3.5 Å of the chosen O, and were followed wherever they relaxed to. A hop moves the defect by over 1.5 Å, or changes which anions are bonded to each other. It keeps its charge all the way, and in r²SCAN has a barrier back of at least 0.15 eV. Ways on which the charge leaves for a band weren't aimed at, and don't count. A move of under 2.5 Å counts only if the ion both loses a metal and gains one. Changing places with an O was hardly searched. A hop may only cross the void that it's in, and leaving that can take several times as much, so the lowest doesn't show how mobile it is. A hop's barrier is r²SCAN's highest saddle over the start, with no zero-point energy or correction for images. Where it has several, those within 0.1 eV of that one were tested too, and some lower ones, as where its prefactor is large. Its rate adds the waiting time over any of them that lengthens the wait by a quarter or more in some method. An untested one may still be the slowest. A rate is along that one way, and counts no time in any minimum but the start. A hop's end may fall further. A single hop may be undone, so these aren't the activation energies of diffusion. Climbing-image nudged elastic bands (NEBs) ran towards the likeliest neighbouring minima. A saddle was sought at each hump, and any that converged was relaxed down both sides, until saddles, or NEBs with no hump, joined the two ends, or a few rounds had run. The lowest hops found are given, with each sort of end in turn. Rates are from harmonic transition-state theory with quantum modes and no thermal expansion, times Skodje and Truhlar's tunnelling factor for a parabolic barrier. A prefactor is one saddle's rate divided by exp(−barrier/kT), so it includes the zero-point energy, which the barrier leaves out. Every method's rate has r²SCAN's prefactor, in which any other mode within 15 cm⁻¹ of zero counts as 15. The modes are the whole cell's, at the lower cutoff. Structures and charges are r²SCAN's. A way that was still unjoined after a few rounds of NEBs was dropped, unless those put it under every joined hop, in which case more were run. In, Ga and Zn count as bonded to O, F or N within 2.65, 2.35 and 2.5 Å, and to Cl within 0.35 more. Two anions are bonded within 2.1 Å, or 2.3 with Cl. A metal's count of O leaves out an added O₂. Its bond to O is broken or made if it passes that length by 0.15 Å on both sides.", "film's_making": "The film is modelled by 8 cubic, periodic and stoichiometric cells of 168 atoms, with no surface and no hydrogen of their own. A learned potential cooled each from a melt, at 3 K/ps from 1,900 to 700 K, at no pressure. r²SCAN relaxed the cells to zero pressure, though a cube keeps a shear stress of about 1 GPa, and aged them: it put a vacancy (neutral, and +2) or a proton at each O, or a hydride beside each metal atom, relaxed, undid that and relaxed again, and kept any form that was over 0.04 eV lower with no O–O or metal–metal bond. A wider search can still find lower ones. A sputtered or ALD film isn't made so, and its structure may differ.", "known_errors": "At 14 sites of seven such defects in two compositions, r²SCAN's search was repeated with about twice the starts and paths. Two, of F and Cl in an O's place, found lower starts and hadn't ended. Of the others' 14 lowest barriers, eight stayed within 0.05 eV, and six fell, by 3 to 23%, so a lower hop is often missed. Converged again in cells four times as large, in r²SCAN at the lower cutoff, 13 barriers moved by 0.06 eV (root mean square; 4% of their mean), and one of them by about 20%. Another, which moves 26 atoms, didn't converge there. At the same structures, 94 r²SCAN barriers, none of them O₂'s, differed in VASP by 0.05 eV (root mean square; 4% of their mean), and the oxide ion's by 9%. Against the RPA at the same structures, 131 barriers of F, Cl, N₂ and the oxide ion differed by 8% in r²SCAN, 4% in HSE06, 5% in DD-PBE0 and 14% in HISS (root mean squares, over their mean of 1.3 eV). These defects' prefactors weren't tested, and nor was the harmonic approximation.", "lab_check": "We know of no measured barrier or rate that is surely this defect's, so these values are unchecked.", "cell": {"atoms": "In24 Ga24 Zn24 O96", "side_Å": 12.8, "film's_density_g/cm³": 5.88}, "site": "cell 8, site 93, an O that was chosen at random, apart from its cell's others", "charges": [{"charge": "−1", "start": {"it_is": "a fluoride ion", "its_anions": [{"atom": "F", "its_metals_(and_how_many_O_each_has)": "Zn at 2.04 Å (4 O), In at 2.23 Å (4 O), Zn at 2.30 Å (4 O), In at 2.43 Å (6 O)", "Bader_charge_e": -0.82}]}, "search": "42 relaxations at neighbouring places, 28 NEBs and 28 saddles, some of which may be the same", "hops": [{"hop": "F moves to another place", "its_move_Å": 4.6, "its_metals": {"kept": "none", "lost": "In2Zn2", "gained": "InGaZn2"}, "saddles_on_the_way": 3, "film's_change": {"furthest_move": "F by 4.60 Å", "move_over_0.5_Å": "1 F, 6 O and 1 In", "bonds_broken": "4 In–O and 1 Zn–O", "bonds_made": "3 In–O"}, "saddle": {"its_unstable_mode_moves_most": "F", "its_anions": [{"atom": "F", "its_metals_(and_how_many_O_each_has)": "Zn at 2.02 Å (5 O), Zn at 2.19 Å (4 O), Zn at 2.22 Å (4 O), Zn at 2.37 Å (4 O), Zn at 2.41 Å (4 O)", "Bader_charge_e": -0.81}], "atoms_within_3.5_Å_of_the_moving_F_xyz": "F 0.00 0.00 0.00; Zn 0.03 1.89 -0.73; Zn -1.23 -1.28 1.29; Zn 1.39 0.02 1.73; Zn 2.12 -0.46 -0.95; O 0.61 -1.82 1.44; Zn -1.38 -0.55 -1.90; O -1.88 1.18 -1.30; O 1.35 0.95 -1.97; O -1.41 -2.10 -0.62; O 1.17 1.96 1.29; O -2.73 -0.06 1.36; O 3.10 0.01 0.69; In 0.39 -3.20 -0.28; O -1.54 2.75 0.81; Ga -2.91 1.57 0.41; O 2.25 -2.43 -1.04", "imaginary_wavenumber_cm⁻¹": 81}, "end": {"it_is": "a fluoride ion", "its_anions": [{"atom": "F", "its_metals_(and_how_many_O_each_has)": "Zn at 1.98 Å (4 O), Zn at 2.05 Å (4 O), In at 2.27 Å (5 O), Ga at 2.35 Å (4 O)", "Bader_charge_e": -0.81}]}, "end_over_the_start_eV": {"r²SCAN": 1.0, "HSE06": 1.11, "DD-PBE0": 1.14, "HISS": 1.28}, "barrier_eV": {"r²SCAN": 1.19, "HSE06": 1.2, "DD-PBE0": 1.2, "HISS": 1.24, "HSE06, relaxed": 1.19}, "barrier's_range_across_methods": {"eV": 0.05, "percent_of_their_mean": 4}, "zero-point_change_eV": -0.01, "other_saddles_that_slow_it": [{"over_r²SCAN's_highest_eV": {"r²SCAN": -0.04, "HSE06": 0.0, "DD-PBE0": 0.01, "HISS": 0.07}, "imaginary_wavenumber_cm⁻¹": 51, "zero-point_change_eV": -0.01, "prefactor_THz": {"100 °C": 18.0, "250 °C": 17.0, "400 °C": 17.0}}], "rates": {"100 °C": {"prefactor_THz": 17.0, "log10_of_the_rate_per_second": {"r²SCAN": -3.0, "HSE06": -3.2, "DD-PBE0": -3.3, "HISS": -4.4, "HSE06, relaxed": -3.1}, "range_in_decades": 1.5}, "250 °C": {"prefactor_THz": 18.0, "log10_of_the_rate_per_second": {"r²SCAN": 1.6, "HSE06": 1.4, "DD-PBE0": 1.4, "HISS": 0.6, "HSE06, relaxed": 1.5}, "range_in_decades": 1.1}, "400 °C": {"prefactor_THz": 18.0, "log10_of_the_rate_per_second": {"r²SCAN": 4.2, "HSE06": 4.0, "DD-PBE0": 3.9, "HISS": 3.3, "HSE06, relaxed": 4.1}, "range_in_decades": 0.8}}, "notes": ["At the end, relaxing in HSE06 led to another structure, with a move of 2.7 Å, so that has no value.", "In HISS there is little or no barrier back, so the end wouldn't last.", "Its rates count the other saddle given too, while the barrier and the prefactor beside them are those of r²SCAN's highest alone. A height over it is from single points at both saddles, as the search left them, with spin tested only at a narrow gap. Relaxed HSE06 takes HSE06's."]}, {"hop": "F moves to another place", "its_move_Å": 2.65, "its_metals": {"kept": "In", "lost": "InZn2", "gained": "Ga2"}, "saddles_on_the_way": 2, "film's_change": {"furthest_move": "F by 2.65 Å", "move_over_0.5_Å": "1 F, 6 O and 2 In", "bonds_broken": "5 In–O and 1 Zn–O", "bonds_made": "2 In–O and 1 Zn–O"}, "saddle": {"its_unstable_mode_moves_most": "O", "its_anions": [{"atom": "F", "its_metals_(and_how_many_O_each_has)": "Ga at 2.13 Å (5 O), In at 2.29 Å (5 O), In at 2.39 Å (5 O)", "Bader_charge_e": -0.82}], "moving_O's_metals": "Ga at 1.79 Å (4 O), Ga at 1.82 Å (5 O)", "atoms_within_3.5_Å_of_the_moving_O_xyz": "O 0.00 0.00 0.00; Ga 1.30 1.16 -0.41; Ga -0.30 -1.77 0.28; O -0.80 2.21 0.77; O 0.88 -2.18 -1.27; F 1.54 -1.79 1.36; O -1.75 -1.95 -0.92; O -1.53 -1.28 1.95; Zn -0.41 -1.30 -2.47; In -1.86 0.86 1.96; O 2.14 1.70 1.29; O 2.73 0.39 -1.30; O 0.30 0.41 -3.09; Zn 2.73 -1.47 -0.83; O 1.15 2.73 -1.37; Ga 0.57 2.66 1.94", "imaginary_wavenumber_cm⁻¹": 91}, "end": {"it_is": "a fluoride ion", "its_anions": [{"atom": "F", "its_metals_(and_how_many_O_each_has)": "Ga at 1.99 Å (5 O), Ga at 2.22 Å (5 O), In at 2.31 Å (5 O)", "Bader_charge_e": -0.82}]}, "end_over_the_start_eV": {"r²SCAN": 1.12, "HSE06": 1.17, "DD-PBE0": 1.19, "HISS": 1.3, "HSE06, relaxed": 1.15}, "barrier_eV": {"r²SCAN": 1.58, "HSE06": 1.62, "DD-PBE0": 1.63, "HISS": 1.66, "HSE06, relaxed": 1.61}, "barrier's_range_across_methods": {"eV": 0.08, "percent_of_their_mean": 5}, "zero-point_change_eV": -0.01, "rates": {"100 °C": {"prefactor_THz": 13.0, "log10_of_the_rate_per_second": {"r²SCAN": -8.2, "HSE06": -8.8, "DD-PBE0": -8.9, "HISS": -9.4, "HSE06, relaxed": -8.6}, "range_in_decades": 1.1}, "250 °C": {"prefactor_THz": 14.0, "log10_of_the_rate_per_second": {"r²SCAN": -2.1, "HSE06": -2.5, "DD-PBE0": -2.5, "HISS": -2.9, "HSE06, relaxed": -2.3}, "range_in_decades": 0.8}, "400 °C": {"prefactor_THz": 14.0, "log10_of_the_rate_per_second": {"r²SCAN": 1.3, "HSE06": 1.0, "DD-PBE0": 1.0, "HISS": 0.7, "HSE06, relaxed": 1.1}, "range_in_decades": 0.6}}}], "barriers_of_the_other_hops_that_were_found,_in_r²SCAN_at_the_lower_cutoff_eV": [1.89, 1.98, 1.98, 1.99], "notes": ["While its hops were searched, it settled 0.17 eV under the first search's lowest form, in r²SCAN, and they start from there.", "r²SCAN's search also met a minimum 0.15 eV under the start, with the defect 4.5 Å away and 5 of the atoms moved by over 0.5 Å."]}], "note_on_the_runs": "A run of rough relaxations has up to four, with the time of all and the steps of the longest.", "run_times": ["rough r²SCAN relaxations of a search, in our DFT code, 12 runs (169 atoms): 114 to 1,900 s each on 4 vCPUs (AMD EPYC, Intel Xeon).", "rough r²SCAN bands, with their saddles and descents, in our DFT code, 28 runs (169 atoms): 260 to 7,806 s each on 4 vCPUs (AMD EPYC, Intel Xeon).", "r²SCAN saddle search and single point, in our DFT code, 2 runs (169 atoms): 246 to 373 s each on 8 vCPUs (AMD EPYC, Intel Xeon).", "single points in HSE06, DD-PBE0, HISS, with the search for lower states, in our DFT code, 2 runs (169 atoms): 43 to 57 s each on one H100.", "HSE06 saddle search and single point, in our DFT code (169 atoms): 949 s on 16 vCPUs (AMD EPYC).", "r²SCAN relaxation and single point, in our DFT code, 2 runs (169 atoms): 437 to 521 s each on 8 vCPUs (Intel Xeon).", "single points in HSE06, DD-PBE0, HISS, with the search for lower states, in our DFT code, 2 runs (169 atoms): 662 to 813 s each on 16 vCPUs (AMD EPYC).", "HSE06 relaxation and single point, in our DFT code, 2 runs (169 atoms): 26 to 31 s each on one H100.", "the whole cell's rough r²SCAN force constants, by finite differences, in our DFT code, 3 runs (169 atoms): 15,488 to 33,872 s each on 4 vCPUs (AMD EPYC, Intel Xeon).", "HSE06 saddle search and single point, in our DFT code (169 atoms): 36 s on one H100.", "the whole cell's rough r²SCAN force constants, by finite differences, in our DFT code (169 atoms): 229 s on one H100.", "single points in r²SCAN, HSE06, DD-PBE0, HISS, with the search for lower states, in our DFT code, 2 runs (169 atoms): 52 to 69 s each on one H100."]}